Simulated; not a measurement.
{"formula": "MgHf3Ni8", "space_group": "R3m", "property": "Bader charges", "method": {"name": "r²SCAN, with Bader's analysis of the density", "program": "our DFT code", "known_error": "In our tests on over 100 crystals, our DFT code's and VASP's mean charges of an element differed by 0.01 e in the median, and by about 0.3 e at most, in perchlorates, where our DFT code's match a calculation with all the electrons."}, "notes": ["Sites are numbered by element in the order of the structure's list, and are given only where an element's atoms differ by 0.05 e or more.", "A Bader charge is not an oxidation state: in a salt it's usually smaller, and in an alloy it also counts how the atoms share the space.", "Our own script averages the atoms' charges, and gives any maximum of the density on a bond between two like atoms of a non-metal or metalloid to those atoms.", "Electrons between the atoms, as in an electride, count as an atom's unless the density has a maximum there.", "The values leave out spin–orbit coupling."], "values": {"mean_charges_e": {"Mg": 1.56, "Hf": 1.46, "Ni": -0.74}, "charges_of_unlike_sites_e": {"Hf1": 1.49, "Hf2": 1.48, "Hf3": 1.42, "Ni1": -0.82, "Ni2": -0.67, "Ni3": -0.75, "Ni4": -0.73}, "mean_basin_volumes_Å3": {"Mg": 5.4, "Hf": 13.9, "Ni": 13.9}}, "structure": {"cell": {"a": 4.82, "c": 23.666}, "sites": [["Mg", "3a", 0, 0, 0], ["Hf", "3a", 0, 0, 0.1232], ["Hf", "3a", 0, 0, 0.5062], ["Hf", "3a", 0, 0, 0.6326], ["Ni", "3a", 0, 0, 0.3162], ["Ni", "3a", 0, 0, 0.8157], ["Ni", "9b", 0.1651, 0.8349, 0.3997], ["Ni", "9b", 0.1677, 0.8323, 0.8981]], "relaxed_in": "r²SCAN", "starting_structure": "a guess, made by putting other elements into a known structure and scaling its cell"}, "ground_state": {"method": "r²SCAN", "program": "our DFT code", "energy_above_hull_meV_per_atom": 30, "magnetic_order": "none"}, "run_times": {"this_property": ["Our DFT code, r²SCAN single point with Bader charges (12 atoms, 500 k-points): 53 s on 4 vCPUs (AMD EPYC)."]}}